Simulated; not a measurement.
{"series": "Thermal ALD on Ru(10-11) with SiH4", "what_changes": "the metal's precursor", "about": "These values are gathered from the members' own records, and the series may have further members that aren't given here. A pair of members is compared in the methods that have both. The methods disagree on it if two put it in opposite orders, each by more than any stated margin, and it's otherwise too close to tell if one is within that margin. Signs are counted likewise. A percentage is null where the mean size is within the margin. Agreement between methods doesn't show that they're right.", "quantities": [{"quantity": "the lowest temperature at which one dose of the precursor by itself leaves a C atom a nm² in broken ligands, in K", "methods_and_checks": ["Our own mean-field simulations of thermal ALD on one face of the film, every 25 °C from 50 to 650 °C, with rate constants from plane-wave DFT: rev-vdW-DF2's structures and vibrations, and each functional's single points. Doses are 10 Pa of the precursor for 2 s and 100 Pa of each co-reactant for 10 s. optB88-vdW is close kin to rev-vdW-DF2, and RPBE has no dispersion, which can give a molecule a false barrier to landing. The model has only the film's own surface and buries free carbon only where a quantity says so, so it can miss the decomposition that ends a real window. It assumes that by-products never return, so that an uphill cycle can run, that a dose of Si or B limits itself, and that just one layer of a compound film can react in a cycle, and mixes freely. It also assumes that H and a co-reactant's own species don't crowd the precursor's, though in DFT's layers they do. Many windows rest on that, so a note gives rev-vdW-DF2's value with shared crowding where it differs. Each cycle has its own list of steps, whose choice can change a carbon-bearing precursor's growth hundreds of times, and decide whether there is any. A full layer can jam, since a step's products need their whole size in it, which can give a false lack of growth. Growth can be very sensitive to those sizes: making one residue 7% smaller cut one cycle's a hundredfold, and giving fragments that differ only in H their own sizes, in place of one, moved some onsets by over 200 K, in several functionals alike. Growth counts as the film's where it's near its composition, the precursor doesn't go on depositing with its residues, and no one foreign solid stays favoured, with over one atom a nm² of its foreign elements on the face, through all the doses (in unlimited growth, the precursor's) of the last cycle, or of most of the last ones where they swing. One usually is after some dose, so a real film may be impure. Growth doesn't count as self-limited where a longer dose of the precursor, or of a co-reactant with Al or Zn, was found to raise the deposit steeply, to several layers. All four functionals put every checked deposition from a halide, a carbonyl or RuO4 too far uphill, by about half of its enthalpy's mean size, so a lack of growth, or etching, may be false even where they agree. This model missed our pass mark against published processes (70% of each outcome right, and temperatures within 50 K, better than guessing their median and 75% in order). So did an earlier version, whose cases guided its changes. It ran at its own doses, on flat faces, and is fitted to no case, but wasn't built blind to any. Growth counted, self-limited or not, at any temperature that the paper tried, unless one foreign solid stayed favoured. The figures are rev-vdW-DF2's. Its new cases are too few for a pass. Of 6 processes that grew the metal, it grew it in 3, but all of those are just old cases with one more dose. In 6 that grew an oxide or a nitride, it grew no metal, but nothing else either. For 7 precursors, its temperatures of decomposition were a mean 219 K from the published ones (42% of the absolute temperature; +162 K with its sign), or 120 K (23%; +40 K) if their carbon can become graphite, against 85 K for guessing their median. Many of the published ones are only upper bounds, and one is disputed. On the old cases, which are no test of the changes, it grew the metal in 19 of the 24 that did (RPBE in 4, and rev-vdW-DF2 in 2 if every adsorbate crowds every other), and wrongly in 3 of the 11 that didn't. It was off by 78 K (16%; +58 K) in 18 lowest reported temperatures of growth, against 47 K for guessing, and by 267 K (50%; +255 K) in 8 of decomposition, or 126 K (24%; +37 K) with graphite, against 86 K. Temperatures outside 50 to 650 °C count as those ends, and without graphite 9 of the 15 precursors didn't decompose below 650 °C. Most of the processes that grew the metal burn the ligands of Ru, Rh or Ir, and none confirms the model's growth from a chloride, or of a silicide or an aluminide. The model also missed our pass mark on published processes for Co, Cu, Ni, Pt, W and four nitrides, with no silicide or aluminide among them. They were listed beforehand, but the model was then changed after runs on closely related cycles, and a few weren't calculated. In rev-vdW-DF2 it grew the metal in 13 of 15 that did (7 if every adsorbate crowds every other, and 4 in RPBE), though two of those were only a Cu precursor's own decomposition. The count stayed at 13 until more of nitrogen's steps were added, which made it 14, but that came after these results had been seen, so the gain is no test. It grew the metal in just 2 of 12 more that had been set aside as poorer tests. It grew a conducting nitride in 2 of 10 that did, and only from 450 °C. Of 28 that gave an oxide, another nitride or nothing, it wrongly grew the conductor in 11 (4 with that crowding), and nothing in 14. With O₂ or O₃ as the only co-reactant, all 12 processes of Co, Cu, Ni and W really gave oxides, but it gave the metal in 7. It was off by a mean 122 K (23% of the absolute temperature; +89 K with its sign) in 11 lowest reported temperatures of growth, most of all on the nitrides, against 79 K for guessing their median. In 11 temperatures of decomposition, many only bounds and none on Cu or Ni, it was off by 264 K (51%; +264 K), or 135 K (26%; +84 K) with graphite, against 66 K. Those figures count as 650 °C the 2 that didn't grow below that, and the 7 that didn't decompose (1 with graphite)."], "members": [{"member": "Ru(Me-amd)2(CO)2", "note": "Perhaps lower in rev-vdW-DF2, r²SCAN+rVV10, optB88-vdW and RPBE. As the precursor lands, a ligand already lets go of much of its hold on the metal, so its binding includes that, and its first barriers aren't those of the whole molecule. Whether a search finds such a form is partly chance, and can make similar precursors' binding differ by over 2 eV. The precursor's carbon has no sink in the model's main runs, so any that stays shuts the face, and limits the growth by assumption. A lack of deposition by the precursor alone, or a window's upper end, is therefore no sign that it's stable. In the other limit, if its carbon can also become graphite with no barrier, which may be too easy, the precursor alone first goes on depositing at 125 °C in rev-vdW-DF2. Only bare C atoms and chains become graphite, so any other fragments can jam the face, and delay that by over 100 K.", "rev-vdW-DF2": 323.0, "r²SCAN+rVV10": 323.0, "optB88-vdW": 323.0, "RPBE": 323.0}, {"member": "Ru(acac)2(CO)2", "note": "Perhaps lower in rev-vdW-DF2, r²SCAN+rVV10, optB88-vdW and RPBE. As the precursor lands, a ligand already lets go of much of its hold on the metal, so its binding includes that, and its first barriers aren't those of the whole molecule. Whether a search finds such a form is partly chance, and can make similar precursors' binding differ by over 2 eV. The precursor's carbon has no sink in the model's main runs, so any that stays shuts the face, and limits the growth by assumption. A lack of deposition by the precursor alone, or a window's upper end, is therefore no sign that it's stable. In the other limit, if its carbon can also become graphite with no barrier, which may be too easy, the precursor alone first goes on depositing at 150 °C in rev-vdW-DF2. Only bare C atoms and chains become graphite, so any other fragments can jam the face, and delay that by over 100 K.", "rev-vdW-DF2": 323.0, "r²SCAN+rVV10": 323.0, "optB88-vdW": 323.0, "RPBE": 323.0}, {"member": "Ru(acac)3", "note": "Perhaps lower in rev-vdW-DF2, r²SCAN+rVV10, optB88-vdW and RPBE. As the precursor lands, a ligand already lets go of much of its hold on the metal, so its binding includes that, and its first barriers aren't those of the whole molecule. Whether a search finds such a form is partly chance, and can make similar precursors' binding differ by over 2 eV. The precursor's carbon has no sink in the model's main runs, so any that stays shuts the face, and limits the growth by assumption. A lack of deposition by the precursor alone, or a window's upper end, is therefore no sign that it's stable. In the other limit, if its carbon can also become graphite with no barrier, which may be too easy, the precursor alone first goes on depositing at 175 °C in rev-vdW-DF2. Only bare C atoms and chains become graphite, so any other fragments can jam the face, and delay that by over 100 K.", "rev-vdW-DF2": 323.0, "r²SCAN+rVV10": 323.0, "optB88-vdW": 323.0, "RPBE": 323.0}], "agreement": {"margin": 25.0, "all methods but RPBE": {"on_each_member's_sign": {"agree": 3, "disagree": 0}, "on_each_pair's_order": {"agree": 0, "disagree": 0, "too_close_to_tell": 3}}, "all methods": {"on_each_member's_sign": {"agree": 3, "disagree": 0}, "on_each_pair's_order": {"agree": 0, "disagree": 0, "too_close_to_tell": 3}}, "r²SCAN+rVV10 against rev-vdW-DF2": {"on_each_member's_sign": {"agree": 3, "disagree": 0}, "on_each_pair's_order": {"agree": 0, "disagree": 0, "too_close_to_tell": 3}, "mean_difference": 0.0, "mean_absolute_difference_as_percent_of_the_mean_size": 0.0, "mean_absolute_difference_in_changes_between_members_as_percent_of_their_mean_size": null}, "optB88-vdW against rev-vdW-DF2": {"on_each_member's_sign": {"agree": 3, "disagree": 0}, "on_each_pair's_order": {"agree": 0, "disagree": 0, "too_close_to_tell": 3}, "mean_difference": 0.0, "mean_absolute_difference_as_percent_of_the_mean_size": 0.0, "mean_absolute_difference_in_changes_between_members_as_percent_of_their_mean_size": null}, "RPBE against rev-vdW-DF2": {"on_each_member's_sign": {"agree": 3, "disagree": 0}, "on_each_pair's_order": {"agree": 0, "disagree": 0, "too_close_to_tell": 3}, "mean_difference": 0.0, "mean_absolute_difference_as_percent_of_the_mean_size": 0.0, "mean_absolute_difference_in_changes_between_members_as_percent_of_their_mean_size": null}}}, {"quantity": "the lowest temperature at which the precursor by itself goes on depositing if its carbon can also become graphite with no barrier, in K", "methods_and_checks": ["Our own mean-field simulations of thermal ALD on one face of the film, every 25 °C from 50 to 650 °C, with rate constants from plane-wave DFT: rev-vdW-DF2's structures and vibrations, and each functional's single points. Doses are 10 Pa of the precursor for 2 s and 100 Pa of each co-reactant for 10 s. optB88-vdW is close kin to rev-vdW-DF2, and RPBE has no dispersion, which can give a molecule a false barrier to landing. The model has only the film's own surface and buries free carbon only where a quantity says so, so it can miss the decomposition that ends a real window. It assumes that by-products never return, so that an uphill cycle can run, that a dose of Si or B limits itself, and that just one layer of a compound film can react in a cycle, and mixes freely. It also assumes that H and a co-reactant's own species don't crowd the precursor's, though in DFT's layers they do. Many windows rest on that, so a note gives rev-vdW-DF2's value with shared crowding where it differs. Each cycle has its own list of steps, whose choice can change a carbon-bearing precursor's growth hundreds of times, and decide whether there is any. A full layer can jam, since a step's products need their whole size in it, which can give a false lack of growth. Growth can be very sensitive to those sizes: making one residue 7% smaller cut one cycle's a hundredfold, and giving fragments that differ only in H their own sizes, in place of one, moved some onsets by over 200 K, in several functionals alike. Growth counts as the film's where it's near its composition, the precursor doesn't go on depositing with its residues, and no one foreign solid stays favoured, with over one atom a nm² of its foreign elements on the face, through all the doses (in unlimited growth, the precursor's) of the last cycle, or of most of the last ones where they swing. One usually is after some dose, so a real film may be impure. Growth doesn't count as self-limited where a longer dose of the precursor, or of a co-reactant with Al or Zn, was found to raise the deposit steeply, to several layers. All four functionals put every checked deposition from a halide, a carbonyl or RuO4 too far uphill, by about half of its enthalpy's mean size, so a lack of growth, or etching, may be false even where they agree. This model missed our pass mark against published processes (70% of each outcome right, and temperatures within 50 K, better than guessing their median and 75% in order). So did an earlier version, whose cases guided its changes. It ran at its own doses, on flat faces, and is fitted to no case, but wasn't built blind to any. Growth counted, self-limited or not, at any temperature that the paper tried, unless one foreign solid stayed favoured. The figures are rev-vdW-DF2's. Its new cases are too few for a pass. Of 6 processes that grew the metal, it grew it in 3, but all of those are just old cases with one more dose. In 6 that grew an oxide or a nitride, it grew no metal, but nothing else either. For 7 precursors, its temperatures of decomposition were a mean 219 K from the published ones (42% of the absolute temperature; +162 K with its sign), or 120 K (23%; +40 K) if their carbon can become graphite, against 85 K for guessing their median. Many of the published ones are only upper bounds, and one is disputed. On the old cases, which are no test of the changes, it grew the metal in 19 of the 24 that did (RPBE in 4, and rev-vdW-DF2 in 2 if every adsorbate crowds every other), and wrongly in 3 of the 11 that didn't. It was off by 78 K (16%; +58 K) in 18 lowest reported temperatures of growth, against 47 K for guessing, and by 267 K (50%; +255 K) in 8 of decomposition, or 126 K (24%; +37 K) with graphite, against 86 K. Temperatures outside 50 to 650 °C count as those ends, and without graphite 9 of the 15 precursors didn't decompose below 650 °C. Most of the processes that grew the metal burn the ligands of Ru, Rh or Ir, and none confirms the model's growth from a chloride, or of a silicide or an aluminide. The model also missed our pass mark on published processes for Co, Cu, Ni, Pt, W and four nitrides, with no silicide or aluminide among them. They were listed beforehand, but the model was then changed after runs on closely related cycles, and a few weren't calculated. In rev-vdW-DF2 it grew the metal in 13 of 15 that did (7 if every adsorbate crowds every other, and 4 in RPBE), though two of those were only a Cu precursor's own decomposition. The count stayed at 13 until more of nitrogen's steps were added, which made it 14, but that came after these results had been seen, so the gain is no test. It grew the metal in just 2 of 12 more that had been set aside as poorer tests. It grew a conducting nitride in 2 of 10 that did, and only from 450 °C. Of 28 that gave an oxide, another nitride or nothing, it wrongly grew the conductor in 11 (4 with that crowding), and nothing in 14. With O₂ or O₃ as the only co-reactant, all 12 processes of Co, Cu, Ni and W really gave oxides, but it gave the metal in 7. It was off by a mean 122 K (23% of the absolute temperature; +89 K with its sign) in 11 lowest reported temperatures of growth, most of all on the nitrides, against 79 K for guessing their median. In 11 temperatures of decomposition, many only bounds and none on Cu or Ni, it was off by 264 K (51%; +264 K), or 135 K (26%; +84 K) with graphite, against 66 K. Those figures count as 650 °C the 2 that didn't grow below that, and the 7 that didn't decompose (1 with graphite)."], "members": [{"member": "Ru(Me-amd)2(CO)2", "note": "No temperature can be given in RPBE. With shared crowding, 423 K. As the precursor lands, a ligand already lets go of much of its hold on the metal, so its binding includes that, and its first barriers aren't those of the whole molecule. Whether a search finds such a form is partly chance, and can make similar precursors' binding differ by over 2 eV. The precursor's carbon has no sink in the model's main runs, so any that stays shuts the face, and limits the growth by assumption. A lack of deposition by the precursor alone, or a window's upper end, is therefore no sign that it's stable. In the other limit, if its carbon can also become graphite with no barrier, which may be too easy, the precursor alone first goes on depositing at 125 °C in rev-vdW-DF2. Only bare C atoms and chains become graphite, so any other fragments can jam the face, and delay that by over 100 K.", "rev-vdW-DF2": 398.0, "r²SCAN+rVV10": 448.0, "optB88-vdW": 398.0}, {"member": "Ru(acac)2(CO)2", "note": "No temperature can be given in RPBE. With shared crowding, 398 K. As the precursor lands, a ligand already lets go of much of its hold on the metal, so its binding includes that, and its first barriers aren't those of the whole molecule. Whether a search finds such a form is partly chance, and can make similar precursors' binding differ by over 2 eV. The precursor's carbon has no sink in the model's main runs, so any that stays shuts the face, and limits the growth by assumption. A lack of deposition by the precursor alone, or a window's upper end, is therefore no sign that it's stable. In the other limit, if its carbon can also become graphite with no barrier, which may be too easy, the precursor alone first goes on depositing at 150 °C in rev-vdW-DF2. Only bare C atoms and chains become graphite, so any other fragments can jam the face, and delay that by over 100 K.", "rev-vdW-DF2": 423.0, "r²SCAN+rVV10": 448.0, "optB88-vdW": 423.0}, {"member": "Ru(acac)3", "note": "No temperature can be given in RPBE. As the precursor lands, a ligand already lets go of much of its hold on the metal, so its binding includes that, and its first barriers aren't those of the whole molecule. Whether a search finds such a form is partly chance, and can make similar precursors' binding differ by over 2 eV. The precursor's carbon has no sink in the model's main runs, so any that stays shuts the face, and limits the growth by assumption. A lack of deposition by the precursor alone, or a window's upper end, is therefore no sign that it's stable. In the other limit, if its carbon can also become graphite with no barrier, which may be too easy, the precursor alone first goes on depositing at 175 °C in rev-vdW-DF2. Only bare C atoms and chains become graphite, so any other fragments can jam the face, and delay that by over 100 K.", "rev-vdW-DF2": 448.0, "r²SCAN+rVV10": 473.0, "optB88-vdW": 448.0}], "agreement": {"margin": 25.0, "all methods": {"on_each_member's_sign": {"agree": 3, "disagree": 0}, "on_each_pair's_order": {"agree": 0, "disagree": 0, "too_close_to_tell": 3}}, "r²SCAN+rVV10 against rev-vdW-DF2": {"on_each_member's_sign": {"agree": 3, "disagree": 0}, "on_each_pair's_order": {"agree": 0, "disagree": 0, "too_close_to_tell": 3}, "mean_difference": 33.3, "mean_absolute_difference_as_percent_of_the_mean_size": 7.9, "mean_absolute_difference_in_changes_between_members_as_percent_of_their_mean_size": 50.0}, "optB88-vdW against rev-vdW-DF2": {"on_each_member's_sign": {"agree": 3, "disagree": 0}, "on_each_pair's_order": {"agree": 1, "disagree": 0, "too_close_to_tell": 2}, "mean_difference": 0.0, "mean_absolute_difference_as_percent_of_the_mean_size": 0.0, "mean_absolute_difference_in_changes_between_members_as_percent_of_their_mean_size": 0.0}}}, {"quantity": "the width of the film's window of self-limited growth up to 400 °C, in K (25 for each temperature in it)", "methods_and_checks": ["Our own mean-field simulations of thermal ALD on one face of the film, every 25 °C from 50 to 650 °C, with rate constants from plane-wave DFT: rev-vdW-DF2's structures and vibrations, and each functional's single points. Doses are 10 Pa of the precursor for 2 s and 100 Pa of each co-reactant for 10 s. optB88-vdW is close kin to rev-vdW-DF2, and RPBE has no dispersion, which can give a molecule a false barrier to landing. The model has only the film's own surface and buries free carbon only where a quantity says so, so it can miss the decomposition that ends a real window. It assumes that by-products never return, so that an uphill cycle can run, that a dose of Si or B limits itself, and that just one layer of a compound film can react in a cycle, and mixes freely. It also assumes that H and a co-reactant's own species don't crowd the precursor's, though in DFT's layers they do. Many windows rest on that, so a note gives rev-vdW-DF2's value with shared crowding where it differs. Each cycle has its own list of steps, whose choice can change a carbon-bearing precursor's growth hundreds of times, and decide whether there is any. A full layer can jam, since a step's products need their whole size in it, which can give a false lack of growth. Growth can be very sensitive to those sizes: making one residue 7% smaller cut one cycle's a hundredfold, and giving fragments that differ only in H their own sizes, in place of one, moved some onsets by over 200 K, in several functionals alike. Growth counts as the film's where it's near its composition, the precursor doesn't go on depositing with its residues, and no one foreign solid stays favoured, with over one atom a nm² of its foreign elements on the face, through all the doses (in unlimited growth, the precursor's) of the last cycle, or of most of the last ones where they swing. One usually is after some dose, so a real film may be impure. Growth doesn't count as self-limited where a longer dose of the precursor, or of a co-reactant with Al or Zn, was found to raise the deposit steeply, to several layers. All four functionals put every checked deposition from a halide, a carbonyl or RuO4 too far uphill, by about half of its enthalpy's mean size, so a lack of growth, or etching, may be false even where they agree. This model missed our pass mark against published processes (70% of each outcome right, and temperatures within 50 K, better than guessing their median and 75% in order). So did an earlier version, whose cases guided its changes. It ran at its own doses, on flat faces, and is fitted to no case, but wasn't built blind to any. Growth counted, self-limited or not, at any temperature that the paper tried, unless one foreign solid stayed favoured. The figures are rev-vdW-DF2's. Its new cases are too few for a pass. Of 6 processes that grew the metal, it grew it in 3, but all of those are just old cases with one more dose. In 6 that grew an oxide or a nitride, it grew no metal, but nothing else either. For 7 precursors, its temperatures of decomposition were a mean 219 K from the published ones (42% of the absolute temperature; +162 K with its sign), or 120 K (23%; +40 K) if their carbon can become graphite, against 85 K for guessing their median. Many of the published ones are only upper bounds, and one is disputed. On the old cases, which are no test of the changes, it grew the metal in 19 of the 24 that did (RPBE in 4, and rev-vdW-DF2 in 2 if every adsorbate crowds every other), and wrongly in 3 of the 11 that didn't. It was off by 78 K (16%; +58 K) in 18 lowest reported temperatures of growth, against 47 K for guessing, and by 267 K (50%; +255 K) in 8 of decomposition, or 126 K (24%; +37 K) with graphite, against 86 K. Temperatures outside 50 to 650 °C count as those ends, and without graphite 9 of the 15 precursors didn't decompose below 650 °C. Most of the processes that grew the metal burn the ligands of Ru, Rh or Ir, and none confirms the model's growth from a chloride, or of a silicide or an aluminide. The model also missed our pass mark on published processes for Co, Cu, Ni, Pt, W and four nitrides, with no silicide or aluminide among them. They were listed beforehand, but the model was then changed after runs on closely related cycles, and a few weren't calculated. In rev-vdW-DF2 it grew the metal in 13 of 15 that did (7 if every adsorbate crowds every other, and 4 in RPBE), though two of those were only a Cu precursor's own decomposition. The count stayed at 13 until more of nitrogen's steps were added, which made it 14, but that came after these results had been seen, so the gain is no test. It grew the metal in just 2 of 12 more that had been set aside as poorer tests. It grew a conducting nitride in 2 of 10 that did, and only from 450 °C. Of 28 that gave an oxide, another nitride or nothing, it wrongly grew the conductor in 11 (4 with that crowding), and nothing in 14. With O₂ or O₃ as the only co-reactant, all 12 processes of Co, Cu, Ni and W really gave oxides, but it gave the metal in 7. It was off by a mean 122 K (23% of the absolute temperature; +89 K with its sign) in 11 lowest reported temperatures of growth, most of all on the nitrides, against 79 K for guessing their median. In 11 temperatures of decomposition, many only bounds and none on Cu or Ni, it was off by 264 K (51%; +264 K), or 135 K (26%; +84 K) with graphite, against 66 K. Those figures count as 650 °C the 2 that didn't grow below that, and the 7 that didn't decompose (1 with graphite)."], "members": [{"member": "Ru(Me-amd)2(CO)2", "note": "As the precursor lands, a ligand already lets go of much of its hold on the metal, so its binding includes that, and its first barriers aren't those of the whole molecule. Whether a search finds such a form is partly chance, and can make similar precursors' binding differ by over 2 eV. The precursor's carbon has no sink in the model's main runs, so any that stays shuts the face, and limits the growth by assumption. A lack of deposition by the precursor alone, or a window's upper end, is therefore no sign that it's stable. In the other limit, if its carbon can also become graphite with no barrier, which may be too easy, the precursor alone first goes on depositing at 125 °C in rev-vdW-DF2. Only bare C atoms and chains become graphite, so any other fragments can jam the face, and delay that by over 100 K.", "rev-vdW-DF2": 0.0, "r²SCAN+rVV10": 0.0, "optB88-vdW": 0.0, "RPBE": 0.0}, {"member": "Ru(acac)2(CO)2", "note": "As the precursor lands, a ligand already lets go of much of its hold on the metal, so its binding includes that, and its first barriers aren't those of the whole molecule. Whether a search finds such a form is partly chance, and can make similar precursors' binding differ by over 2 eV. The precursor's carbon has no sink in the model's main runs, so any that stays shuts the face, and limits the growth by assumption. A lack of deposition by the precursor alone, or a window's upper end, is therefore no sign that it's stable. In the other limit, if its carbon can also become graphite with no barrier, which may be too easy, the precursor alone first goes on depositing at 150 °C in rev-vdW-DF2. Only bare C atoms and chains become graphite, so any other fragments can jam the face, and delay that by over 100 K.", "rev-vdW-DF2": 0.0, "r²SCAN+rVV10": 0.0, "optB88-vdW": 0.0, "RPBE": 0.0}, {"member": "Ru(acac)3", "note": "As the precursor lands, a ligand already lets go of much of its hold on the metal, so its binding includes that, and its first barriers aren't those of the whole molecule. Whether a search finds such a form is partly chance, and can make similar precursors' binding differ by over 2 eV. The precursor's carbon has no sink in the model's main runs, so any that stays shuts the face, and limits the growth by assumption. A lack of deposition by the precursor alone, or a window's upper end, is therefore no sign that it's stable. In the other limit, if its carbon can also become graphite with no barrier, which may be too easy, the precursor alone first goes on depositing at 175 °C in rev-vdW-DF2. Only bare C atoms and chains become graphite, so any other fragments can jam the face, and delay that by over 100 K.", "rev-vdW-DF2": 0.0, "r²SCAN+rVV10": 0.0, "optB88-vdW": 0.0, "RPBE": 0.0}, {"member": "RuO4", "note": "RuO3 leaves as fast as its vapour pressure in the model allows at 425 to 650 °C in rev-vdW-DF2; 625 to 650 °C in r²SCAN+rVV10; 450 to 650 °C in optB88-vdW. That rate is an upper bound, and the pressure can be several powers of ten off, so any etching, onset or end of growth there is unsure. Up to 400 °C the film is etched as RuO3 in only some functionals (300 to 400 °C in RPBE), so that may be their error. At 300 °C that gas's vapour pressure is about 1e-9 Pa in rev-vdW-DF2, 1e-15 Pa in r²SCAN+rVV10, 1e-10 Pa in optB88-vdW and 1e3 Pa in RPBE. In rev-vdW-DF2 at 50 to 450 °C the cycles leave over 1.5 units of adsorbed oxide on each nm². It's crowded by its footprint, a rough rule on which the growth can depend strongly.", "rev-vdW-DF2": 0.0, "r²SCAN+rVV10": 0.0, "optB88-vdW": 0.0, "RPBE": 0.0}], "agreement": {"margin": 25.0, "all methods but RPBE": {"on_each_member's_sign": {"agree": 0, "disagree": 0, "too_close_to_tell": 4}, "on_each_pair's_order": {"agree": 0, "disagree": 0, "too_close_to_tell": 6}}, "all methods": {"on_each_member's_sign": {"agree": 0, "disagree": 0, "too_close_to_tell": 4}, "on_each_pair's_order": {"agree": 0, "disagree": 0, "too_close_to_tell": 6}}, "r²SCAN+rVV10 against rev-vdW-DF2": {"on_each_member's_sign": {"agree": 0, "disagree": 0, "too_close_to_tell": 4}, "on_each_pair's_order": {"agree": 0, "disagree": 0, "too_close_to_tell": 6}, "mean_difference": 0.0, "mean_absolute_difference_as_percent_of_the_mean_size": null, "mean_absolute_difference_in_changes_between_members_as_percent_of_their_mean_size": null}, "optB88-vdW against rev-vdW-DF2": {"on_each_member's_sign": {"agree": 0, "disagree": 0, "too_close_to_tell": 4}, "on_each_pair's_order": {"agree": 0, "disagree": 0, "too_close_to_tell": 6}, "mean_difference": 0.0, "mean_absolute_difference_as_percent_of_the_mean_size": null, "mean_absolute_difference_in_changes_between_members_as_percent_of_their_mean_size": null}, "RPBE against rev-vdW-DF2": {"on_each_member's_sign": {"agree": 0, "disagree": 0, "too_close_to_tell": 4}, "on_each_pair's_order": {"agree": 0, "disagree": 0, "too_close_to_tell": 6}, "mean_difference": 0.0, "mean_absolute_difference_as_percent_of_the_mean_size": null, "mean_absolute_difference_in_changes_between_members_as_percent_of_their_mean_size": null}}}]}